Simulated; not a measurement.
{"series": "Thermal ALD from Rh(acac)3 and NH3", "what_changes": "the film or its face", "about": "These values are gathered from the members' own records, and the series may have further members that aren't given here. A pair of members is compared in the methods that have both. The methods disagree on it if two put it in opposite orders, each by more than any stated margin, and it's otherwise too close to tell if one is within that margin. Signs are counted likewise. A percentage is null where the mean size is within the margin. Agreement between methods doesn't show that they're right.", "quantities": [{"quantity": "the lowest temperature at which the film grows, limited or not, in K", "methods_and_checks": ["Our own mean-field simulations of thermal ALD on one face of the film, every 25 °C from 50 to 650 °C, with rate constants from plane-wave DFT: rev-vdW-DF2's structures and vibrations, and each functional's single points. Doses are 10 Pa of the precursor for 2 s and 100 Pa of each co-reactant for 10 s. optB88-vdW is close kin to rev-vdW-DF2, and RPBE has no dispersion, which can give a molecule a false barrier to landing. The model has only the film's own surface and buries free carbon only where a quantity says so, so it can miss the decomposition that ends a real window. It assumes that by-products never return, so that an uphill cycle can run, that a dose of Si or B limits itself, and that just one layer of a compound film can react in a cycle, and mixes freely. It also assumes that H and a co-reactant's own species don't crowd the precursor's, though in DFT's layers they do. Many windows rest on that, so a note gives rev-vdW-DF2's value with shared crowding where it differs. Each cycle has its own list of steps, whose choice can change a carbon-bearing precursor's growth hundreds of times, and decide whether there is any. A full layer can jam, since a step's products need their whole size in it, which can give a false lack of growth. Growth can be very sensitive to those sizes: making one residue 7% smaller cut one cycle's a hundredfold, and giving fragments that differ only in H their own sizes, in place of one, moved some onsets by over 200 K, in several functionals alike. Growth counts as the film's where it's near its composition, the precursor doesn't go on depositing with its residues, and no one foreign solid stays favoured, with over one atom a nm² of its foreign elements on the face, through all the doses (in unlimited growth, the precursor's) of the last cycle, or of most of the last ones where they swing. One usually is after some dose, so a real film may be impure. Growth doesn't count as self-limited where a longer dose of the precursor, or of a co-reactant with Al or Zn, was found to raise the deposit steeply, to several layers. All four functionals put every checked deposition from a halide, a carbonyl or RuO4 too far uphill, by about half of its enthalpy's mean size, so a lack of growth, or etching, may be false even where they agree. This model missed our pass mark against published processes (70% of each outcome right, and temperatures within 50 K, better than guessing their median and 75% in order). So did an earlier version, whose cases guided its changes. It ran at its own doses, on flat faces, and is fitted to no case, but wasn't built blind to any. Growth counted, self-limited or not, at any temperature that the paper tried, unless one foreign solid stayed favoured. The figures are rev-vdW-DF2's. Its new cases are too few for a pass. Of 6 processes that grew the metal, it grew it in 3, but all of those are just old cases with one more dose. In 6 that grew an oxide or a nitride, it grew no metal, but nothing else either. For 7 precursors, its temperatures of decomposition were a mean 219 K from the published ones (42% of the absolute temperature; +162 K with its sign), or 120 K (23%; +40 K) if their carbon can become graphite, against 85 K for guessing their median. Many of the published ones are only upper bounds, and one is disputed. On the old cases, which are no test of the changes, it grew the metal in 19 of the 24 that did (RPBE in 4, and rev-vdW-DF2 in 2 if every adsorbate crowds every other), and wrongly in 3 of the 11 that didn't. It was off by 78 K (16%; +58 K) in 18 lowest reported temperatures of growth, against 47 K for guessing, and by 267 K (50%; +255 K) in 8 of decomposition, or 126 K (24%; +37 K) with graphite, against 86 K. Temperatures outside 50 to 650 °C count as those ends, and without graphite 9 of the 15 precursors didn't decompose below 650 °C. Most of the processes that grew the metal burn the ligands of Ru, Rh or Ir, and none confirms the model's growth from a chloride, or of a silicide or an aluminide. The model also missed our pass mark on published processes for Co, Cu, Ni, Pt, W and four nitrides, with no silicide or aluminide among them. They were listed beforehand, but the model was then changed after runs on closely related cycles, and a few weren't calculated. In rev-vdW-DF2 it grew the metal in 13 of 15 that did (7 if every adsorbate crowds every other, and 4 in RPBE), though two of those were only a Cu precursor's own decomposition. The count stayed at 13 until more of nitrogen's steps were added, which made it 14, but that came after these results had been seen, so the gain is no test. It grew the metal in just 2 of 12 more that had been set aside as poorer tests. It grew a conducting nitride in 2 of 10 that did, and only from 450 °C. Of 28 that gave an oxide, another nitride or nothing, it wrongly grew the conductor in 11 (4 with that crowding), and nothing in 14. With O₂ or O₃ as the only co-reactant, all 12 processes of Co, Cu, Ni and W really gave oxides, but it gave the metal in 7. It was off by a mean 122 K (23% of the absolute temperature; +89 K with its sign) in 11 lowest reported temperatures of growth, most of all on the nitrides, against 79 K for guessing their median. In 11 temperatures of decomposition, many only bounds and none on Cu or Ni, it was off by 264 K (51%; +264 K), or 135 K (26%; +84 K) with graphite, against 66 K. Those figures count as 650 °C the 2 that didn't grow below that, and the 7 that didn't decompose (1 with graphite)."], "members": [{"member": "Rh(100)", "note": "None up to 923 K in RPBE. With shared crowding, 798 K. The cycles already deposit from 748 K in optB88-vdW (solid C), and only the favouring of that solid keeps this from counting. How much of it would form wasn't calculated. At 450 °C rev-vdW-DF2 favours solid C after Rh(acac)3, by 0.27 eV an atom. The model keeps such atoms on top, for another dose to remove, so a real film may be less pure, or that solid. The precursor's carbon has no sink in the model's main runs, so any that stays shuts the face, and limits the growth by assumption. A lack of deposition by the precursor alone, or a window's upper end, is therefore no sign that it's stable. In the other limit, if its carbon can also become graphite with no barrier, which may be too easy, the precursor alone first goes on depositing at 225 °C in rev-vdW-DF2. Only bare C atoms and chains become graphite, so any other fragments can jam the face, and delay that by over 100 K. Near or below the simulated amounts of N*, DFT's layers rebuild the face or react, so their saturation is unsure, and a real face may go on reacting.", "rev-vdW-DF2": 723.0, "r²SCAN+rVV10": 773.0, "optB88-vdW": 773.0}, {"member": "Rh(111)", "note": "None up to 923 K in RPBE. With shared crowding, 673 K. The cycles already deposit from 523 K in rev-vdW-DF2 (solid C), 548 K in r²SCAN+rVV10 (solid C) and 523 K in optB88-vdW (solid C), and only the favouring of that solid keeps this from counting. How much of it would form wasn't calculated. At 375 °C rev-vdW-DF2 favours solid C after Rh(acac)3, by 0.82 eV an atom. The model keeps such atoms on top, for another dose to remove, so a real film may be less pure, or that solid. The precursor's carbon has no sink in the model's main runs, so any that stays shuts the face, and limits the growth by assumption. A lack of deposition by the precursor alone, or a window's upper end, is therefore no sign that it's stable. In the other limit, if its carbon can also become graphite with no barrier, which may be too easy, the precursor alone first goes on depositing at 225 °C in rev-vdW-DF2. Only bare C atoms and chains become graphite, so any other fragments can jam the face, and delay that by over 100 K.", "rev-vdW-DF2": 598.0, "r²SCAN+rVV10": 623.0, "optB88-vdW": 598.0}, {"member": "Rh(211)", "note": "None up to 923 K in RPBE. With shared crowding, 648 K. The cycles already deposit from 573 K in rev-vdW-DF2 (solid C), 598 K in r²SCAN+rVV10 (solid C) and 548 K in optB88-vdW (solid C), and only the favouring of that solid keeps this from counting. How much of it would form wasn't calculated. At 375 °C rev-vdW-DF2 favours solid C after Rh(acac)3, by 0.66 eV an atom. The model keeps such atoms on top, for another dose to remove, so a real film may be less pure, or that solid. In the model all sites are alike, and each fragment and top has the best place that was found, so on this face every site can act as the step's edge, and the terraces have no paths of their own. The precursor's carbon has no sink in the model's main runs, so any that stays shuts the face, and limits the growth by assumption. A lack of deposition by the precursor alone, or a window's upper end, is therefore no sign that it's stable. In the other limit, if its carbon can also become graphite with no barrier, which may be too easy, the precursor alone first goes on depositing at 200 °C in rev-vdW-DF2. Only bare C atoms and chains become graphite, so any other fragments can jam the face, and delay that by over 100 K. Near or below the simulated amounts of C*, DFT's layers rebuild the face or react, so their saturation is unsure, and a real face may go on reacting.", "rev-vdW-DF2": 623.0, "r²SCAN+rVV10": 648.0, "optB88-vdW": 623.0}], "agreement": {"margin": 25.0, "all methods": {"on_each_member's_sign": {"agree": 3, "disagree": 0}, "on_each_pair's_order": {"agree": 2, "disagree": 0, "too_close_to_tell": 1}}, "r²SCAN+rVV10 against rev-vdW-DF2": {"on_each_member's_sign": {"agree": 3, "disagree": 0}, "on_each_pair's_order": {"agree": 2, "disagree": 0, "too_close_to_tell": 1}, "mean_difference": 33.3, "mean_absolute_difference_as_percent_of_the_mean_size": 5.1, "mean_absolute_difference_in_changes_between_members_as_percent_of_their_mean_size": 20.0}, "optB88-vdW against rev-vdW-DF2": {"on_each_member's_sign": {"agree": 3, "disagree": 0}, "on_each_pair's_order": {"agree": 2, "disagree": 0, "too_close_to_tell": 1}, "mean_difference": 16.7, "mean_absolute_difference_as_percent_of_the_mean_size": 2.6, "mean_absolute_difference_in_changes_between_members_as_percent_of_their_mean_size": 40.0}}}, {"quantity": "the lowest temperature at which one dose of the precursor by itself leaves a C atom a nm² in broken ligands, in K", "methods_and_checks": ["Our own mean-field simulations of thermal ALD on one face of the film, every 25 °C from 50 to 650 °C, with rate constants from plane-wave DFT: rev-vdW-DF2's structures and vibrations, and each functional's single points. Doses are 10 Pa of the precursor for 2 s and 100 Pa of each co-reactant for 10 s. optB88-vdW is close kin to rev-vdW-DF2, and RPBE has no dispersion, which can give a molecule a false barrier to landing. The model has only the film's own surface and buries free carbon only where a quantity says so, so it can miss the decomposition that ends a real window. It assumes that by-products never return, so that an uphill cycle can run, that a dose of Si or B limits itself, and that just one layer of a compound film can react in a cycle, and mixes freely. It also assumes that H and a co-reactant's own species don't crowd the precursor's, though in DFT's layers they do. Many windows rest on that, so a note gives rev-vdW-DF2's value with shared crowding where it differs. Each cycle has its own list of steps, whose choice can change a carbon-bearing precursor's growth hundreds of times, and decide whether there is any. A full layer can jam, since a step's products need their whole size in it, which can give a false lack of growth. Growth can be very sensitive to those sizes: making one residue 7% smaller cut one cycle's a hundredfold, and giving fragments that differ only in H their own sizes, in place of one, moved some onsets by over 200 K, in several functionals alike. Growth counts as the film's where it's near its composition, the precursor doesn't go on depositing with its residues, and no one foreign solid stays favoured, with over one atom a nm² of its foreign elements on the face, through all the doses (in unlimited growth, the precursor's) of the last cycle, or of most of the last ones where they swing. One usually is after some dose, so a real film may be impure. Growth doesn't count as self-limited where a longer dose of the precursor, or of a co-reactant with Al or Zn, was found to raise the deposit steeply, to several layers. All four functionals put every checked deposition from a halide, a carbonyl or RuO4 too far uphill, by about half of its enthalpy's mean size, so a lack of growth, or etching, may be false even where they agree. This model missed our pass mark against published processes (70% of each outcome right, and temperatures within 50 K, better than guessing their median and 75% in order). So did an earlier version, whose cases guided its changes. It ran at its own doses, on flat faces, and is fitted to no case, but wasn't built blind to any. Growth counted, self-limited or not, at any temperature that the paper tried, unless one foreign solid stayed favoured. The figures are rev-vdW-DF2's. Its new cases are too few for a pass. Of 6 processes that grew the metal, it grew it in 3, but all of those are just old cases with one more dose. In 6 that grew an oxide or a nitride, it grew no metal, but nothing else either. For 7 precursors, its temperatures of decomposition were a mean 219 K from the published ones (42% of the absolute temperature; +162 K with its sign), or 120 K (23%; +40 K) if their carbon can become graphite, against 85 K for guessing their median. Many of the published ones are only upper bounds, and one is disputed. On the old cases, which are no test of the changes, it grew the metal in 19 of the 24 that did (RPBE in 4, and rev-vdW-DF2 in 2 if every adsorbate crowds every other), and wrongly in 3 of the 11 that didn't. It was off by 78 K (16%; +58 K) in 18 lowest reported temperatures of growth, against 47 K for guessing, and by 267 K (50%; +255 K) in 8 of decomposition, or 126 K (24%; +37 K) with graphite, against 86 K. Temperatures outside 50 to 650 °C count as those ends, and without graphite 9 of the 15 precursors didn't decompose below 650 °C. Most of the processes that grew the metal burn the ligands of Ru, Rh or Ir, and none confirms the model's growth from a chloride, or of a silicide or an aluminide. The model also missed our pass mark on published processes for Co, Cu, Ni, Pt, W and four nitrides, with no silicide or aluminide among them. They were listed beforehand, but the model was then changed after runs on closely related cycles, and a few weren't calculated. In rev-vdW-DF2 it grew the metal in 13 of 15 that did (7 if every adsorbate crowds every other, and 4 in RPBE), though two of those were only a Cu precursor's own decomposition. The count stayed at 13 until more of nitrogen's steps were added, which made it 14, but that came after these results had been seen, so the gain is no test. It grew the metal in just 2 of 12 more that had been set aside as poorer tests. It grew a conducting nitride in 2 of 10 that did, and only from 450 °C. Of 28 that gave an oxide, another nitride or nothing, it wrongly grew the conductor in 11 (4 with that crowding), and nothing in 14. With O₂ or O₃ as the only co-reactant, all 12 processes of Co, Cu, Ni and W really gave oxides, but it gave the metal in 7. It was off by a mean 122 K (23% of the absolute temperature; +89 K with its sign) in 11 lowest reported temperatures of growth, most of all on the nitrides, against 79 K for guessing their median. In 11 temperatures of decomposition, many only bounds and none on Cu or Ni, it was off by 264 K (51%; +264 K), or 135 K (26%; +84 K) with graphite, against 66 K. Those figures count as 650 °C the 2 that didn't grow below that, and the 7 that didn't decompose (1 with graphite)."], "members": [{"member": "Rh(100)", "note": "None up to 923 K in RPBE. Perhaps lower in rev-vdW-DF2, r²SCAN+rVV10 and optB88-vdW. The precursor's carbon has no sink in the model's main runs, so any that stays shuts the face, and limits the growth by assumption. A lack of deposition by the precursor alone, or a window's upper end, is therefore no sign that it's stable. In the other limit, if its carbon can also become graphite with no barrier, which may be too easy, the precursor alone first goes on depositing at 225 °C in rev-vdW-DF2. Only bare C atoms and chains become graphite, so any other fragments can jam the face, and delay that by over 100 K.", "rev-vdW-DF2": 323.0, "r²SCAN+rVV10": 323.0, "optB88-vdW": 323.0}, {"member": "Rh(111)", "note": "None up to 923 K in RPBE. Perhaps lower in rev-vdW-DF2, r²SCAN+rVV10 and optB88-vdW. The precursor's carbon has no sink in the model's main runs, so any that stays shuts the face, and limits the growth by assumption. A lack of deposition by the precursor alone, or a window's upper end, is therefore no sign that it's stable. In the other limit, if its carbon can also become graphite with no barrier, which may be too easy, the precursor alone first goes on depositing at 225 °C in rev-vdW-DF2. Only bare C atoms and chains become graphite, so any other fragments can jam the face, and delay that by over 100 K.", "rev-vdW-DF2": 323.0, "r²SCAN+rVV10": 323.0, "optB88-vdW": 323.0}, {"member": "Rh(211)", "note": "None up to 923 K in RPBE. Perhaps lower in rev-vdW-DF2, r²SCAN+rVV10 and optB88-vdW. In the model all sites are alike, and each fragment and top has the best place that was found, so on this face every site can act as the step's edge, and the terraces have no paths of their own. The precursor's carbon has no sink in the model's main runs, so any that stays shuts the face, and limits the growth by assumption. A lack of deposition by the precursor alone, or a window's upper end, is therefore no sign that it's stable. In the other limit, if its carbon can also become graphite with no barrier, which may be too easy, the precursor alone first goes on depositing at 200 °C in rev-vdW-DF2. Only bare C atoms and chains become graphite, so any other fragments can jam the face, and delay that by over 100 K. Near or below the simulated amounts of C*, DFT's layers rebuild the face or react, so their saturation is unsure, and a real face may go on reacting.", "rev-vdW-DF2": 323.0, "r²SCAN+rVV10": 323.0, "optB88-vdW": 323.0}], "agreement": {"margin": 25.0, "all methods": {"on_each_member's_sign": {"agree": 3, "disagree": 0}, "on_each_pair's_order": {"agree": 0, "disagree": 0, "too_close_to_tell": 3}}, "r²SCAN+rVV10 against rev-vdW-DF2": {"on_each_member's_sign": {"agree": 3, "disagree": 0}, "on_each_pair's_order": {"agree": 0, "disagree": 0, "too_close_to_tell": 3}, "mean_difference": 0.0, "mean_absolute_difference_as_percent_of_the_mean_size": 0.0, "mean_absolute_difference_in_changes_between_members_as_percent_of_their_mean_size": null}, "optB88-vdW against rev-vdW-DF2": {"on_each_member's_sign": {"agree": 3, "disagree": 0}, "on_each_pair's_order": {"agree": 0, "disagree": 0, "too_close_to_tell": 3}, "mean_difference": 0.0, "mean_absolute_difference_as_percent_of_the_mean_size": 0.0, "mean_absolute_difference_in_changes_between_members_as_percent_of_their_mean_size": null}}}, {"quantity": "the lowest temperature at which the precursor by itself goes on depositing if its carbon can also become graphite with no barrier, in K", "methods_and_checks": ["Our own mean-field simulations of thermal ALD on one face of the film, every 25 °C from 50 to 650 °C, with rate constants from plane-wave DFT: rev-vdW-DF2's structures and vibrations, and each functional's single points. Doses are 10 Pa of the precursor for 2 s and 100 Pa of each co-reactant for 10 s. optB88-vdW is close kin to rev-vdW-DF2, and RPBE has no dispersion, which can give a molecule a false barrier to landing. The model has only the film's own surface and buries free carbon only where a quantity says so, so it can miss the decomposition that ends a real window. It assumes that by-products never return, so that an uphill cycle can run, that a dose of Si or B limits itself, and that just one layer of a compound film can react in a cycle, and mixes freely. It also assumes that H and a co-reactant's own species don't crowd the precursor's, though in DFT's layers they do. Many windows rest on that, so a note gives rev-vdW-DF2's value with shared crowding where it differs. Each cycle has its own list of steps, whose choice can change a carbon-bearing precursor's growth hundreds of times, and decide whether there is any. A full layer can jam, since a step's products need their whole size in it, which can give a false lack of growth. Growth can be very sensitive to those sizes: making one residue 7% smaller cut one cycle's a hundredfold, and giving fragments that differ only in H their own sizes, in place of one, moved some onsets by over 200 K, in several functionals alike. Growth counts as the film's where it's near its composition, the precursor doesn't go on depositing with its residues, and no one foreign solid stays favoured, with over one atom a nm² of its foreign elements on the face, through all the doses (in unlimited growth, the precursor's) of the last cycle, or of most of the last ones where they swing. One usually is after some dose, so a real film may be impure. Growth doesn't count as self-limited where a longer dose of the precursor, or of a co-reactant with Al or Zn, was found to raise the deposit steeply, to several layers. All four functionals put every checked deposition from a halide, a carbonyl or RuO4 too far uphill, by about half of its enthalpy's mean size, so a lack of growth, or etching, may be false even where they agree. This model missed our pass mark against published processes (70% of each outcome right, and temperatures within 50 K, better than guessing their median and 75% in order). So did an earlier version, whose cases guided its changes. It ran at its own doses, on flat faces, and is fitted to no case, but wasn't built blind to any. Growth counted, self-limited or not, at any temperature that the paper tried, unless one foreign solid stayed favoured. The figures are rev-vdW-DF2's. Its new cases are too few for a pass. Of 6 processes that grew the metal, it grew it in 3, but all of those are just old cases with one more dose. In 6 that grew an oxide or a nitride, it grew no metal, but nothing else either. For 7 precursors, its temperatures of decomposition were a mean 219 K from the published ones (42% of the absolute temperature; +162 K with its sign), or 120 K (23%; +40 K) if their carbon can become graphite, against 85 K for guessing their median. Many of the published ones are only upper bounds, and one is disputed. On the old cases, which are no test of the changes, it grew the metal in 19 of the 24 that did (RPBE in 4, and rev-vdW-DF2 in 2 if every adsorbate crowds every other), and wrongly in 3 of the 11 that didn't. It was off by 78 K (16%; +58 K) in 18 lowest reported temperatures of growth, against 47 K for guessing, and by 267 K (50%; +255 K) in 8 of decomposition, or 126 K (24%; +37 K) with graphite, against 86 K. Temperatures outside 50 to 650 °C count as those ends, and without graphite 9 of the 15 precursors didn't decompose below 650 °C. Most of the processes that grew the metal burn the ligands of Ru, Rh or Ir, and none confirms the model's growth from a chloride, or of a silicide or an aluminide. The model also missed our pass mark on published processes for Co, Cu, Ni, Pt, W and four nitrides, with no silicide or aluminide among them. They were listed beforehand, but the model was then changed after runs on closely related cycles, and a few weren't calculated. In rev-vdW-DF2 it grew the metal in 13 of 15 that did (7 if every adsorbate crowds every other, and 4 in RPBE), though two of those were only a Cu precursor's own decomposition. The count stayed at 13 until more of nitrogen's steps were added, which made it 14, but that came after these results had been seen, so the gain is no test. It grew the metal in just 2 of 12 more that had been set aside as poorer tests. It grew a conducting nitride in 2 of 10 that did, and only from 450 °C. Of 28 that gave an oxide, another nitride or nothing, it wrongly grew the conductor in 11 (4 with that crowding), and nothing in 14. With O₂ or O₃ as the only co-reactant, all 12 processes of Co, Cu, Ni and W really gave oxides, but it gave the metal in 7. It was off by a mean 122 K (23% of the absolute temperature; +89 K with its sign) in 11 lowest reported temperatures of growth, most of all on the nitrides, against 79 K for guessing their median. In 11 temperatures of decomposition, many only bounds and none on Cu or Ni, it was off by 264 K (51%; +264 K), or 135 K (26%; +84 K) with graphite, against 66 K. Those figures count as 650 °C the 2 that didn't grow below that, and the 7 that didn't decompose (1 with graphite)."], "members": [{"member": "Rh(100)", "note": "No temperature can be given in RPBE. The precursor's carbon has no sink in the model's main runs, so any that stays shuts the face, and limits the growth by assumption. A lack of deposition by the precursor alone, or a window's upper end, is therefore no sign that it's stable. In the other limit, if its carbon can also become graphite with no barrier, which may be too easy, the precursor alone first goes on depositing at 225 °C in rev-vdW-DF2. Only bare C atoms and chains become graphite, so any other fragments can jam the face, and delay that by over 100 K.", "rev-vdW-DF2": 498.0, "r²SCAN+rVV10": 523.0, "optB88-vdW": 473.0}, {"member": "Rh(111)", "note": "No temperature can be given in RPBE. The precursor's carbon has no sink in the model's main runs, so any that stays shuts the face, and limits the growth by assumption. A lack of deposition by the precursor alone, or a window's upper end, is therefore no sign that it's stable. In the other limit, if its carbon can also become graphite with no barrier, which may be too easy, the precursor alone first goes on depositing at 225 °C in rev-vdW-DF2. Only bare C atoms and chains become graphite, so any other fragments can jam the face, and delay that by over 100 K.", "rev-vdW-DF2": 498.0, "r²SCAN+rVV10": 498.0, "optB88-vdW": 473.0}, {"member": "Rh(211)", "note": "No temperature can be given in RPBE. In the model all sites are alike, and each fragment and top has the best place that was found, so on this face every site can act as the step's edge, and the terraces have no paths of their own. The precursor's carbon has no sink in the model's main runs, so any that stays shuts the face, and limits the growth by assumption. A lack of deposition by the precursor alone, or a window's upper end, is therefore no sign that it's stable. In the other limit, if its carbon can also become graphite with no barrier, which may be too easy, the precursor alone first goes on depositing at 200 °C in rev-vdW-DF2. Only bare C atoms and chains become graphite, so any other fragments can jam the face, and delay that by over 100 K. Near or below the simulated amounts of C*, DFT's layers rebuild the face or react, so their saturation is unsure, and a real face may go on reacting.", "rev-vdW-DF2": 473.0, "r²SCAN+rVV10": 523.0, "optB88-vdW": 473.0}], "agreement": {"margin": 25.0, "all methods": {"on_each_member's_sign": {"agree": 3, "disagree": 0}, "on_each_pair's_order": {"agree": 0, "disagree": 0, "too_close_to_tell": 3}}, "r²SCAN+rVV10 against rev-vdW-DF2": {"on_each_member's_sign": {"agree": 3, "disagree": 0}, "on_each_pair's_order": {"agree": 0, "disagree": 0, "too_close_to_tell": 3}, "mean_difference": 25.0, "mean_absolute_difference_as_percent_of_the_mean_size": 5.1, "mean_absolute_difference_in_changes_between_members_as_percent_of_their_mean_size": null}, "optB88-vdW against rev-vdW-DF2": {"on_each_member's_sign": {"agree": 3, "disagree": 0}, "on_each_pair's_order": {"agree": 0, "disagree": 0, "too_close_to_tell": 3}, "mean_difference": -16.7, "mean_absolute_difference_as_percent_of_the_mean_size": 3.4, "mean_absolute_difference_in_changes_between_members_as_percent_of_their_mean_size": null}}}, {"quantity": "the width of the film's window of self-limited growth up to 400 °C, in K (25 for each temperature in it)", "methods_and_checks": ["Our own mean-field simulations of thermal ALD on one face of the film, every 25 °C from 50 to 650 °C, with rate constants from plane-wave DFT: rev-vdW-DF2's structures and vibrations, and each functional's single points. Doses are 10 Pa of the precursor for 2 s and 100 Pa of each co-reactant for 10 s. optB88-vdW is close kin to rev-vdW-DF2, and RPBE has no dispersion, which can give a molecule a false barrier to landing. The model has only the film's own surface and buries free carbon only where a quantity says so, so it can miss the decomposition that ends a real window. It assumes that by-products never return, so that an uphill cycle can run, that a dose of Si or B limits itself, and that just one layer of a compound film can react in a cycle, and mixes freely. It also assumes that H and a co-reactant's own species don't crowd the precursor's, though in DFT's layers they do. Many windows rest on that, so a note gives rev-vdW-DF2's value with shared crowding where it differs. Each cycle has its own list of steps, whose choice can change a carbon-bearing precursor's growth hundreds of times, and decide whether there is any. A full layer can jam, since a step's products need their whole size in it, which can give a false lack of growth. Growth can be very sensitive to those sizes: making one residue 7% smaller cut one cycle's a hundredfold, and giving fragments that differ only in H their own sizes, in place of one, moved some onsets by over 200 K, in several functionals alike. Growth counts as the film's where it's near its composition, the precursor doesn't go on depositing with its residues, and no one foreign solid stays favoured, with over one atom a nm² of its foreign elements on the face, through all the doses (in unlimited growth, the precursor's) of the last cycle, or of most of the last ones where they swing. One usually is after some dose, so a real film may be impure. Growth doesn't count as self-limited where a longer dose of the precursor, or of a co-reactant with Al or Zn, was found to raise the deposit steeply, to several layers. All four functionals put every checked deposition from a halide, a carbonyl or RuO4 too far uphill, by about half of its enthalpy's mean size, so a lack of growth, or etching, may be false even where they agree. This model missed our pass mark against published processes (70% of each outcome right, and temperatures within 50 K, better than guessing their median and 75% in order). So did an earlier version, whose cases guided its changes. It ran at its own doses, on flat faces, and is fitted to no case, but wasn't built blind to any. Growth counted, self-limited or not, at any temperature that the paper tried, unless one foreign solid stayed favoured. The figures are rev-vdW-DF2's. Its new cases are too few for a pass. Of 6 processes that grew the metal, it grew it in 3, but all of those are just old cases with one more dose. In 6 that grew an oxide or a nitride, it grew no metal, but nothing else either. For 7 precursors, its temperatures of decomposition were a mean 219 K from the published ones (42% of the absolute temperature; +162 K with its sign), or 120 K (23%; +40 K) if their carbon can become graphite, against 85 K for guessing their median. Many of the published ones are only upper bounds, and one is disputed. On the old cases, which are no test of the changes, it grew the metal in 19 of the 24 that did (RPBE in 4, and rev-vdW-DF2 in 2 if every adsorbate crowds every other), and wrongly in 3 of the 11 that didn't. It was off by 78 K (16%; +58 K) in 18 lowest reported temperatures of growth, against 47 K for guessing, and by 267 K (50%; +255 K) in 8 of decomposition, or 126 K (24%; +37 K) with graphite, against 86 K. Temperatures outside 50 to 650 °C count as those ends, and without graphite 9 of the 15 precursors didn't decompose below 650 °C. Most of the processes that grew the metal burn the ligands of Ru, Rh or Ir, and none confirms the model's growth from a chloride, or of a silicide or an aluminide. The model also missed our pass mark on published processes for Co, Cu, Ni, Pt, W and four nitrides, with no silicide or aluminide among them. They were listed beforehand, but the model was then changed after runs on closely related cycles, and a few weren't calculated. In rev-vdW-DF2 it grew the metal in 13 of 15 that did (7 if every adsorbate crowds every other, and 4 in RPBE), though two of those were only a Cu precursor's own decomposition. The count stayed at 13 until more of nitrogen's steps were added, which made it 14, but that came after these results had been seen, so the gain is no test. It grew the metal in just 2 of 12 more that had been set aside as poorer tests. It grew a conducting nitride in 2 of 10 that did, and only from 450 °C. Of 28 that gave an oxide, another nitride or nothing, it wrongly grew the conductor in 11 (4 with that crowding), and nothing in 14. With O₂ or O₃ as the only co-reactant, all 12 processes of Co, Cu, Ni and W really gave oxides, but it gave the metal in 7. It was off by a mean 122 K (23% of the absolute temperature; +89 K with its sign) in 11 lowest reported temperatures of growth, most of all on the nitrides, against 79 K for guessing their median. In 11 temperatures of decomposition, many only bounds and none on Cu or Ni, it was off by 264 K (51%; +264 K), or 135 K (26%; +84 K) with graphite, against 66 K. Those figures count as 650 °C the 2 that didn't grow below that, and the 7 that didn't decompose (1 with graphite)."], "members": [{"member": "Rh(100)", "note": "The precursor's carbon has no sink in the model's main runs, so any that stays shuts the face, and limits the growth by assumption. A lack of deposition by the precursor alone, or a window's upper end, is therefore no sign that it's stable. In the other limit, if its carbon can also become graphite with no barrier, which may be too easy, the precursor alone first goes on depositing at 225 °C in rev-vdW-DF2. Only bare C atoms and chains become graphite, so any other fragments can jam the face, and delay that by over 100 K. Near or below the simulated amounts of N*, DFT's layers rebuild the face or react, so their saturation is unsure, and a real face may go on reacting.", "rev-vdW-DF2": 0.0, "r²SCAN+rVV10": 0.0, "optB88-vdW": 0.0, "RPBE": 0.0}, {"member": "Rh(111)", "note": "With shared crowding, 25 K. The precursor's own deposition leaves 0 K of rev-vdW-DF2's window if its carbon can also become graphite with no barrier. At 375 °C rev-vdW-DF2 favours solid C after Rh(acac)3, by 0.82 eV an atom. The model keeps such atoms on top, for another dose to remove, so a real film may be less pure, or that solid. The precursor's carbon has no sink in the model's main runs, so any that stays shuts the face, and limits the growth by assumption. A lack of deposition by the precursor alone, or a window's upper end, is therefore no sign that it's stable. In the other limit, if its carbon can also become graphite with no barrier, which may be too easy, the precursor alone first goes on depositing at 225 °C in rev-vdW-DF2. Only bare C atoms and chains become graphite, so any other fragments can jam the face, and delay that by over 100 K.", "rev-vdW-DF2": 100.0, "r²SCAN+rVV10": 75.0, "optB88-vdW": 100.0, "RPBE": 0.0}, {"member": "Rh(211)", "note": "With shared crowding, 50 K. The precursor's own deposition leaves 0 K of rev-vdW-DF2's window if its carbon can also become graphite with no barrier. At 375 °C rev-vdW-DF2 favours solid C after Rh(acac)3, by 0.66 eV an atom. The model keeps such atoms on top, for another dose to remove, so a real film may be less pure, or that solid. In the model all sites are alike, and each fragment and top has the best place that was found, so on this face every site can act as the step's edge, and the terraces have no paths of their own. The precursor's carbon has no sink in the model's main runs, so any that stays shuts the face, and limits the growth by assumption. A lack of deposition by the precursor alone, or a window's upper end, is therefore no sign that it's stable. In the other limit, if its carbon can also become graphite with no barrier, which may be too easy, the precursor alone first goes on depositing at 200 °C in rev-vdW-DF2. Only bare C atoms and chains become graphite, so any other fragments can jam the face, and delay that by over 100 K. Near or below the simulated amounts of C*, DFT's layers rebuild the face or react, so their saturation is unsure, and a real face may go on reacting.", "rev-vdW-DF2": 75.0, "r²SCAN+rVV10": 50.0, "optB88-vdW": 75.0, "RPBE": 0.0}], "agreement": {"margin": 25.0, "all methods but RPBE": {"on_each_member's_sign": {"agree": 2, "disagree": 0, "too_close_to_tell": 1}, "on_each_pair's_order": {"agree": 2, "disagree": 0, "too_close_to_tell": 1}}, "all methods": {"on_each_member's_sign": {"agree": 0, "disagree": 0, "too_close_to_tell": 3}, "on_each_pair's_order": {"agree": 0, "disagree": 0, "too_close_to_tell": 3}}, "r²SCAN+rVV10 against rev-vdW-DF2": {"on_each_member's_sign": {"agree": 2, "disagree": 0, "too_close_to_tell": 1}, "on_each_pair's_order": {"agree": 2, "disagree": 0, "too_close_to_tell": 1}, "mean_difference": -16.7, "mean_absolute_difference_as_percent_of_the_mean_size": 28.6, "mean_absolute_difference_in_changes_between_members_as_percent_of_their_mean_size": 25.0}, "optB88-vdW against rev-vdW-DF2": {"on_each_member's_sign": {"agree": 2, "disagree": 0, "too_close_to_tell": 1}, "on_each_pair's_order": {"agree": 2, "disagree": 0, "too_close_to_tell": 1}, "mean_difference": 0.0, "mean_absolute_difference_as_percent_of_the_mean_size": 0.0, "mean_absolute_difference_in_changes_between_members_as_percent_of_their_mean_size": 0.0}, "RPBE against rev-vdW-DF2": {"on_each_member's_sign": {"agree": 0, "disagree": 0, "too_close_to_tell": 3}, "on_each_pair's_order": {"agree": 0, "disagree": 0, "too_close_to_tell": 3}, "mean_difference": -58.3, "mean_absolute_difference_as_percent_of_the_mean_size": 100.0, "mean_absolute_difference_in_changes_between_members_as_percent_of_their_mean_size": 100.0}}}]}